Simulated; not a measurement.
{"series": "Adsorption of Si2Cl6 on metals with adsorbed O", "what_changes": "the metal, with its usual cover of O", "about": "These values are gathered from the members' own records, and the series may have further members that aren't given here. A pair of members is compared in the methods that have both. The methods disagree on it if two put it in opposite orders, each by more than any stated margin, and it's otherwise too close to tell if one is within that margin. Signs are counted likewise. A percentage is null where the mean size is within the margin. Agreement between methods doesn't show that they're right.", "quantities": [{"quantity": "adsorption energy, in eV", "methods_and_checks": ["Plane-wave PAW DFT, with one adsorbate in a periodic slab's cell. A learned potential proposed the poses, r²SCAN+rVV10 relaxed the best, and the other functionals took its lowest structure, which they relaxed again on metals and left as it was elsewhere, so another form may be lower in them. Each value is for the lowest structure found in which the adsorbate stays whole, counted from the clean slab and the free adsorbate, and is negative for binding. A member that reacted in every start, or in effect in its lowest structure, is missing. Reactions weren't searched for and no barrier was calculated, so a member with no remark on a lower product may be only metastable too. Members can also differ in their cell, as each one's coverage shows, and unlike surfaces in their slab's thickness and in how fully they're ended."], "members": [{"member": "Mo(110), with half a layer of O in threefold hollows (2×1)", "note": "0.9 per nm²; no bond to the surface; the search also met a lower product of a reaction, at -3.41 eV in r²SCAN+rVV10; its class is unchecked against measurements", "r²SCAN+rVV10": -0.8, "rev-vdW-DF2": -0.63, "vdW-DF2": -0.6}, {"member": "Ru(0001), with a quarter layer of O in hcp hollows (2×2)", "note": "1.0 per nm²; Si bonded to the surface's Ru at 2.49 Å; the search also met a lower product of a reaction, at -4.05 eV in r²SCAN+rVV10; its class is unchecked against measurements; its own record has a doubt", "r²SCAN+rVV10": -1.96}, {"member": "W(110), with half a layer of O in threefold hollows (2×1)", "note": "0.9 per nm²; no bond to the surface; the search also met a lower product of a reaction, at -2.77 eV in r²SCAN+rVV10; its class is unchecked against measurements", "r²SCAN+rVV10": -0.76, "rev-vdW-DF2": -0.59, "vdW-DF2": -0.58}, {"member": "Ir(111), with a quarter layer of O in fcc hollows (2×2)", "note": "1.0 per nm²; Cl bonded to the surface's Ir at 2.71 Å; the search also met a lower product of a reaction, at -4.95 eV in r²SCAN+rVV10; its class is unchecked against measurements", "r²SCAN+rVV10": -0.99, "rev-vdW-DF2": -0.73, "vdW-DF2": -0.65}], "agreement": {"margin": 0.05, "all methods": {"on_each_member's_sign": {"agree": 3, "disagree": 0}, "on_each_pair's_order": {"agree": 1, "disagree": 0, "too_close_to_tell": 2}}, "rev-vdW-DF2 against r²SCAN+rVV10": {"on_each_member's_sign": {"agree": 3, "disagree": 0}, "on_each_pair's_order": {"agree": 2, "disagree": 0, "too_close_to_tell": 1}, "mean_difference": 0.2, "mean_absolute_difference_as_percent_of_the_mean_size": 23.5, "mean_absolute_difference_in_changes_between_members_as_percent_of_their_mean_size": 39.1}, "vdW-DF2 against r²SCAN+rVV10": {"on_each_member's_sign": {"agree": 3, "disagree": 0}, "on_each_pair's_order": {"agree": 1, "disagree": 0, "too_close_to_tell": 2}, "mean_difference": 0.24, "mean_absolute_difference_as_percent_of_the_mean_size": 28.2, "mean_absolute_difference_in_changes_between_members_as_percent_of_their_mean_size": 69.6}}}]}